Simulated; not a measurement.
{"material": "P2₁/m In₆S₇(100) on P-3m1 GeSb₄Te₇(0001)", "family": "junctions of semiconductors and insulators", "design": {"substrate": "GeSb4Te7", "film": "In6S7", "fit": 1}, "method": "Our DFT code. r²SCAN+rVV10 with PAW at 480 eV and a dipole correction, on two stoichiometric slabs that meet at one interface, in vacuum. A metal's slab is about 12 Å thick, and another's about 18 to 22 Å, or less in the densest crystals. The learned potential PET-MAD, with D3, thins the strained film, relaxes each slab's far face, and searches the placings of a few stored endings. It moves a magnetic metal, and some other magnets, only as a whole, and those thin as a usual metal does. For up to three pairs of endings, DFT then relaxes up to 6 Å on each side of the interface, with the rest of the film rigid, and the same atoms of each slab alone. The values are those of the pair with the highest work of separation less the cost of its two cuts, which is the potential's less what the bare slabs gain in DFT. Band edges are the unstrained bulk crystals' in HSE06, plus spin–orbit shifts from r²SCAN in VASP where an element is as heavy as Cu (in a magnet, only with Se, Br, Te or I). They are lined up by the atoms' potentials in each slab's middle, and followed to the interface along any field there. Where a metal's carriers enter r²SCAN's own bands, they are read just behind the relaxed atoms. The crystals were relaxed once beforehand in VASP's r²SCAN+rVV10, and PET-MAD ranked their faces.", "check_against_measurements": {"summary": "The valence offsets were compared with published measurements on 103 pairs, whatever face was measured, and the conduction offsets on 40, many of them derived from measured gaps. They were 0.91 and 0.93 eV off (root mean square). Half of the valence offsets were within 0.38 eV, but 19 missed by over 1 eV, and the worst by 3.9 eV. Sorted afterwards, those with a face that is said to be made neutral by a partly filled plane, or with a warning of a field, did no better than predicting no change, and those with a gap of over 6 eV were about 1.2 eV off. The work and the dipole are unchecked. About a fifth of the library was added after this comparison: most of its magnets, ordered alloys and semimetals, every crystal of over 24 atoms, and those with Pr, Nd or a noble gas.", "properties": {"valence offset": {"bar": "missed, with a mean error in a change of 0.92 eV, against a bar of 0.35 and 1.76 for predicting no change", "least_change_taken_as_resolved": "0.95 eV"}, "conduction offset": {"bar": "missed, with a mean error in a change of 0.70 eV, against a bar of 0.35 and 1.42 for predicting no change", "least_change_taken_as_resolved": "0.95 eV"}}}, "no_result": "The band edges of bulk GeSb₄Te₇ couldn't be calculated, so no DFT was run on the interface. The electrons did not reach self-consistency.", "run_times": ["r²SCAN+rVV10 potentials and edges of a bulk crystal in our DFT code, 2 runs (12 to 26 atoms): 17 to 20 s each on 16 vCPUs (AMD EPYC).", "HSE06 band edges of a bulk crystal in our DFT code (12 atoms): 36 s on 16 vCPUs (AMD EPYC).", "HSE06 band edges of a bulk crystal in our DFT code (26 atoms): 10 s on 60 vCPUs (AMD EPYC).", "structure search with the learned potential PET-MAD and D3 (252 atoms): 940 s on 16 vCPUs (AMD EPYC)."]}